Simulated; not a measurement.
{"formula": "Nb32N3", "space_group": "P2/m", "property": "orbital make-up of the electronic states", "method": {"name": "r²SCAN, with Löwdin's projections of the states", "program": "our DFT code", "known_error": "In our tests on 61 crystals, our DFT code and VASP agreed within 0.05 eV on a centre and 1 point on a share nine times in ten, but another choice of orbitals often changes a share by 10 to 60% of itself, and typically moves a centre by 0.1 eV, or by 0.3 for an early metal's d and 0.7 for a metal's p."}, "notes": ["Our DFT code projects the states on free atoms' orbitals, made orthogonal by Löwdin's method, and our own script averages over energy, so counts and shares are approximate.", "A shell's centre is the mean energy of the middle 80% of its filled states, over all its element's atoms, and its marks are the means around their 10% and 90% points. Its count includes its share of the bonds, so a formally empty shell has one too.", "What a shell has below the lowest energy that is counted, as in the 2s bands of N, O and F, is left out, so its count can be short.", "Energies are from the Fermi level, and states are counted down to −12 eV. A shell may have gaps between its marks, so its centre is a mean and needn't be a level. Weight in a distant band can pull a mark far out, and the centre too.", "Densities of states are of both spins, and are converged to about 5%, except beside narrow peaks and in dips. Those at the Fermi level are averaged over about 0.1 eV, so beside a steep edge they take in its tail.", "The rest of the states lies in shells that aren't named, such as most elements' outer s, or in no orbital, as between the atoms. Most metals' empty p shells aren't projected on, so their neighbours' counts and shares take in part of that weight."], "values": {"filled_shells": {"Nb 4d": {"electrons_per_atom": 4.1, "centre_eV": -1.72, "lower_mark_eV": -3.6, "upper_mark_eV": -0.4}, "N 2p": {"electrons_per_atom": 4.0, "centre_eV": -5.72, "lower_mark_eV": -6.4, "upper_mark_eV": -3.0}}, "states_at_the_fermi_level_per_eV_per_atom": 0.91, "mean_states_per_eV_per_atom_in_ranges_from_the_fermi_level": {"−1.5 to 0 eV": 1.33, "−0.3 to 0 eV": 1.14, "0 to 0.3 eV": 0.79, "0 to 1.5 eV": 0.6}, "shares_at_the_fermi_level_percent": {"Nb 4d": 86, "N 2p": 1, "the rest": 13}, "states_at_the_fermi_level_per_eV_per_atom_of_its_element": {"Nb 4d": 0.86, "N 2p": 0.085}}, "structure": {"cell": {"a": 9.534, "b": 3.272, "c": 19.104, "beta": 90.78}, "sites": [["Nb", "2m", 0.1096, 0, 0.8117], ["Nb", "2m", 0.1196, 0, 0.3161], ["Nb", "2m", 0.1276, 0, 0.5645], ["Nb", "2m", 0.1563, 0, 0.0774], ["Nb", "2m", 0.372, 0, 0.9411], ["Nb", "2m", 0.3721, 0, 0.4442], ["Nb", "2m", 0.3788, 0, 0.6909], ["Nb", "2m", 0.3932, 0, 0.1955], ["Nb", "2n", 0.1097, 0.5, 0.9437], ["Nb", "2n", 0.1187, 0.5, 0.4418], ["Nb", "2n", 0.1196, 0.5, 0.6853], ["Nb", "2n", 0.1304, 0.5, 0.1937], ["Nb", "2n", 0.3393, 0.5, 0.8246], ["Nb", "2n", 0.3566, 0.5, 0.3278], ["Nb", "2n", 0.3724, 0.5, 0.5613], ["Nb", "2n", 0.3859, 0.5, 0.0639], ["N", "1a", 0, 0, 0], ["N", "2n", 0.4921, 0.5, 0.7487]], "relaxed_in": "r²SCAN", "starting_structure": "a guess, made by putting other elements into another crystal's structure, and relaxing or resizing it with learned potentials"}, "ground_state": {"method": "r²SCAN", "program": "our DFT code", "energy_above_hull_meV_per_atom": 25, "magnetic_order": "none"}, "notes_on_the_results": {"notes": ["Within 1.5 eV of the Fermi level the density of states, per eV and atom and averaged over about 0.1 eV, is highest (1.57) at −1.35 eV. It stays above half of that from −2.08 to +0.18 eV, which reaches beyond those 1.5 eV. Within 1.5 eV of the Fermi level it is lowest (0.48) at +0.75 eV."]}, "run_times": {"this_property": ["Our DFT code, r²SCAN single point with density of states (35 atoms, 132 k-points, 560-point k-mesh for the density of states): 3.0 min on 16 vCPUs (AMD EPYC)."]}}